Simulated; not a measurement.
{"material": "Fm-3m K₂O(111) on I4/mmm BaO₂(001)", "family": "junctions of semiconductors and insulators", "design": {"substrate": "BaO2", "film": "K2O", "fit": 1}, "method": "One abrupt interface between two stoichiometric slabs in vacuum, at 0 K, with the film strained to the substrate. Indices are on the axes of each space group's standard setting. Each crystal was relaxed beforehand in r²SCAN+rVV10 in VASP. The learned potential PET-MAD ranked its faces and endings, and with D3 chose the arrangement, and but for magnetic metals and some other magnets set the film's thinning and inner displacements and each slab's far face, which DFT holds as they are. r²SCAN+rVV10 in our DFT code (PAW, 480 eV, dipole correction) relaxed up to 6 Å on each side of the interface, and the same atoms of each slab alone, for up to three pairs of endings. The values are those of the pair with the highest work of separation less the cost of its two cuts, which is the potential's less what the bare slabs gain in DFT. Band edges are those of the unstrained bulk crystals in HSE06, plus any spin–orbit shift from r²SCAN in VASP, lined up by the atoms' potentials in each slab's middle, and followed to the interface along any field there.", "check_against_measurements": {"summary": "The valence offsets were compared with published measurements on 103 pairs, whatever face was measured, and the conduction offsets on 40, many of them derived from measured gaps. They were 0.91 and 0.93 eV off (root mean square). Half of the valence offsets were within 0.38 eV, but 19 missed by over 1 eV, and the worst by 3.9 eV. Sorted afterwards, those with a face that is said to be made neutral by a partly filled plane, or with a warning of a field, did no better than predicting no change, and those with a gap of over 6 eV were about 1.2 eV off. The work and the dipole are unchecked. About a fifth of the library was added after this comparison: most of its magnets, ordered alloys and semimetals, every crystal of over 24 atoms, and those with Pr, Nd or a noble gas.", "properties": {"valence offset": {"bar": "missed, with a mean error in a change of 0.92 eV, against a bar of 0.35 and 1.76 for predicting no change", "least_change_taken_as_resolved": "0.95 eV"}, "conduction offset": {"bar": "missed, with a mean error in a change of 0.70 eV, against a bar of 0.35 and 1.42 for predicting no change", "least_change_taken_as_resolved": "0.95 eV"}}}, "known_limit": "Our DFT code often warns that a k-mesh, which is shifted off Γ, lacks the crystal's symmetry. For 107 bulk crystals with that warning, the HSE06 gaps were within 0.1 eV of VASP's. Its effect on the slabs is untested.", "warnings": ["Nothing tests how far the two crystals would react in time, or whether this interface could be grown. Other faces, endings or oxygen contents can give very different values."], "caution": "Some of these results are doubtful; see the notes after them.", "substrate": {"formula": "BaO2", "space_group": "I4/mmm", "lattice_lengths_A": [3.79, 3.79, 6.813], "face": "(001)", "cells_in_the_ending": 1, "outer_planes_before_relaxing": "O, Ba at 0.7 Å, O at 1.5 Å", "on_the_relaxed_bare_face": "each element's outermost atom lies at a depth of 0.0 Å for O and 0.8 Å for Ba", "hse06_gap_eV": 3.86, "r2scan_rvv10_gap_without_spin_orbit_coupling_eV": 2.68, "spin_orbit_coupling_included": true, "bare_ionisation_energy_eV": 5.54, "bare_electron_affinity_eV": 1.68}, "film": {"formula": "K2O", "space_group": "Fm-3m", "lattice_lengths_A": [6.331, 6.331, 6.331], "face": "(111)", "cells_in_the_ending": 1, "outer_planes_before_relaxing": "K, O at 0.9 Å, K at 1.8 Å", "on_the_relaxed_bare_face": "each element's outermost atom lies at a depth of 0.0 Å for K and 1.0 Å for O", "note": "The lattice lengths are the unstrained crystal's, and the bare levels the strained film's.", "hse06_gap_eV": 3.22, "r2scan_rvv10_gap_without_spin_orbit_coupling_eV": 2.21, "spin_orbit_coupling_included": false, "bare_ionisation_energy_eV": 2.76, "bare_electron_affinity_eV": -0.46}, "fit": "5 cells of K₂O(111) on 6 of BaO₂(001), with [1-21] along [100], in 86.2 Å² and 183 atoms; the film is strained by +1.6% and −2.2% in the plane and +0.5% along its normal", "values": {"valence_offset_eV": 2.62, "conduction_offset_eV": 1.98, "work_of_separation_J_per_m2": 0.35, "shortest_distance_across_A": 2.57, "interface_dipole_eV": -0.16, "alignment": "staggered (type II), with the lower conduction edge in BaO₂ and the higher valence edge in K₂O"}, "standard_errors": {}, "definitions": {"valence_offset_eV": "The film's valence edge less the substrate's.", "conduction_offset_eV": "The film's conduction edge less the substrate's.", "work_of_separation_J_per_m2": "The energy to part the interface into two relaxed slabs, with the film still strained.", "shortest_distance_across_A": "The shortest distance between an atom of the substrate and one of the film.", "interface_dipole_eV": "How far joining raises the film's levels against the substrate's, from where a common vacuum level puts them."}, "search": ["the learned potential PET-MAD, with D3's dispersion, relaxed 32 placings, and has a work of separation of 0.50 J/m² for this one", "BaO₂ ends, before relaxing and in one cell of its face, in O, Ba at 0.7 Å, O at 1.5 Å", "K₂O ends, before relaxing and in one cell of its face, in K, O at 0.9 Å, K at 1.8 Å"], "other_endings": [], "bonding": "shortest distance across 2.57 Å (K–O, the film's atom first); contacts within 1.17 times their covalent radii and 0.7 Å of both atoms' shortest: K–O 5.8 per nm² at 2.57–2.87 Å", "structure": {"cell_A": [[-7.581, 0.0, 0.0], [-3.79, -11.371, 0.0], [0.0, 0.0, 51.2]], "symbols": "O Ba O O Ba O O Ba O O Ba O O Ba O O Ba O O Ba O O Ba O O Ba O O Ba O O Ba O O Ba O O Ba O O Ba O O Ba O O Ba O O Ba O O Ba O O Ba O O Ba O O Ba O O Ba O O Ba O O Ba O O Ba O O Ba O O Ba O O Ba O O Ba O O Ba O O Ba O O Ba O O Ba O O Ba O O Ba O O Ba O K O K K O K K O K K O K K O K K O K K O K K O K K O K K O K K O K K O K K O K K O K K O K K O K K O K K O K K O K K O K K O K K O K K O K K O K K O K", "substrate_atoms": 108, "positions_from_the_learned_potential_A": [[-3.79, -3.8, 6.77], [-5.69, -5.7, 7.52], [-7.59, -7.59, 8.26], [-5.69, -5.68, 10.16], [-7.58, -7.59, 10.9], [-5.69, -5.69, 11.64], [-3.79, -3.79, 13.56], [-5.69, -5.69, 14.3], [-7.58, -7.58, 15.05], [-5.69, -5.69, 16.96], [-7.58, -7.58, 17.71], [-5.69, -5.69, 18.45], [-3.79, -3.79, 20.37], [-5.69, -5.69, 21.07], [-7.58, -7.58, 21.86], [-5.69, -5.69, 23.81], [-7.58, -7.57, 24.47], [-5.67, -5.71, 25.31], [-3.79, -0.01, 6.77], [-5.69, -1.91, 7.52], [-7.59, -3.8, 8.26], [-5.69, -1.89, 10.16], [-7.58, -3.8, 10.9], [-5.69, -1.9, 11.64], [-3.79, -0.0, 13.56], [-5.69, -1.9, 14.3], [-7.58, -3.79, 15.05], [-5.69, -1.9, 16.96], [-7.58, -3.79, 17.71], [-5.69, -1.9, 18.45], [-3.79, -0.0, 20.37], [-5.68, -1.9, 21.07], [-7.58, -3.79, 21.86], [-5.68, -1.9, 23.78], [-7.58, -3.77, 24.45], [-5.68, -1.91, 25.27], [-7.58, -3.8, 6.77], [-1.9, -5.7, 7.52], [-3.8, -7.59, 8.26], [-1.9, -5.68, 10.16], [-3.79, -7.59, 10.9], [-9.48, -5.69, 11.64], [-7.58, -3.79, 13.56], [-1.9, -5.69, 14.3], [-3.79, -7.58, 15.05], [-1.9, -5.69, 16.96], [-3.79, -7.58, 17.71], [-9.48, -5.69, 18.45], [-7.58, -3.79, 20.37], [-9.47, -5.69, 21.07], [-3.79, -7.58, 21.86], [-9.47, -5.67, 23.77], [-3.78, -7.6, 24.41], [-1.89, -5.67, 25.26], [-0.0, -0.01, 6.77], [-1.9, -1.91, 7.52], [-3.8, -3.8, 8.26], [-1.9, -1.89, 10.16], [-3.79, -3.8, 10.9], [-1.9, -1.9, 11.64], [-0.0, -0.0, 13.56], [-1.9, -1.9, 14.3], [-3.79, -3.79, 15.05], [-1.9, -1.9, 16.96], [-3.79, -3.79, 17.71], [-1.9, -1.9, 18.45], [-0.0, -0.0, 20.37], [-1.9, -1.9, 21.07], [-3.79, -3.79, 21.86], [-1.9, -1.88, 23.8], [-3.79, -3.81, 24.44], [-1.88, -1.86, 25.3], [-3.79, -7.59, 6.77], [-5.69, -9.49, 7.52], [-3.8, -0.01, 8.26], [-5.69, -9.47, 10.16], [-3.79, -0.01, 10.9], [-5.69, -9.48, 11.64], [-3.79, -7.58, 13.56], [-5.69, -9.48, 14.3], [-7.58, -11.37, 15.05], [-5.69, -9.48, 16.96], [-3.79, 0.0, 17.71], [-5.69, -9.48, 18.45], [-3.79, -7.58, 20.37], [-5.69, -9.48, 21.08], [-3.79, -0.0, 21.86], [-5.7, -9.47, 23.82], [-3.79, -0.01, 24.48], [-5.67, -9.47, 25.32], [-7.58, -7.59, 6.77], [-9.48, -9.49, 7.52], [-0.01, -0.01, 8.26], [-9.48, -9.47, 10.16], [-0.0, -0.01, 10.9], [-9.48, -9.48, 11.64], [-7.58, -7.58, 13.56], [-9.48, -9.48, 14.3], [-11.37, -11.37, 15.05], [-9.48, -9.48, 16.96], [0.0, 0.0, 17.71], [-9.48, -9.48, 18.45], [-7.58, -7.58, 20.37], [-9.47, -9.48, 21.06], [-3.79, -11.37, 21.86], [-9.46, -9.47, 23.75], [-11.36, -11.35, 24.41], [-9.47, -9.47, 25.24], [-8.99, -4.96, 44.43], [-2.7, -2.68, 43.38], [-7.74, -2.68, 42.47], [-2.73, -2.68, 40.64], [-7.79, -2.68, 39.72], [-9.05, -4.95, 38.82], [-7.8, -2.68, 36.99], [-9.06, -4.96, 36.07], [-2.74, -2.68, 35.15], [-9.06, -4.95, 33.31], [-2.75, -2.68, 32.46], [-7.81, -2.68, 31.49], [-2.8, -2.7, 29.64], [-7.84, -2.7, 28.84], [-9.16, -5.03, 27.79], [-5.2, -7.23, 44.43], [-6.49, -4.96, 43.38], [-3.95, -4.95, 42.47], [-6.52, -4.96, 40.64], [-3.99, -4.96, 39.72], [-5.26, -7.23, 38.82], [-4.01, -4.95, 36.99], [-5.27, -7.23, 36.07], [-6.53, -4.95, 35.15], [-5.27, -7.23, 33.31], [-6.54, -4.96, 32.46], [-4.01, -4.95, 31.49], [-6.59, -4.94, 29.65], [-4.05, -4.95, 28.85], [-5.39, -7.16, 27.7], [-1.41, -0.41, 44.43], [-6.49, -9.5, 43.38], [-3.95, -9.5, 42.47], [-6.52, -9.5, 40.64], [-3.99, -9.51, 39.72], [-1.47, -0.41, 38.82], [-4.01, -9.5, 36.99], [-1.48, -0.41, 36.07], [-6.53, -9.5, 35.15], [-1.48, -0.41, 33.31], [-6.54, -9.51, 32.45], [-4.02, -9.51, 31.49], [-6.55, -9.51, 29.59], [-4.03, -9.51, 28.83], [-1.59, -0.49, 27.71], [-8.99, -9.5, 44.43], [-2.7, -7.23, 43.38], [-7.74, -7.23, 42.47], [-2.73, -7.23, 40.64], [-7.79, -7.23, 39.72], [-9.05, -9.5, 38.82], [-7.8, -7.23, 36.99], [-9.06, -9.5, 36.07], [-2.74, -7.23, 35.15], [-9.06, -9.5, 33.31], [-2.74, -7.23, 32.45], [-7.8, -7.24, 31.45], [-2.83, -7.24, 29.65], [-7.83, -7.24, 28.78], [-9.15, -9.5, 27.8], [-5.2, -2.68, 44.43], [-6.49, -0.41, 43.38], [-3.95, -0.41, 42.47], [-6.52, -0.41, 40.64], [-3.99, -0.41, 39.72], [-5.26, -2.68, 38.82], [-4.01, -0.41, 36.99], [-5.27, -2.68, 36.07], [-6.53, -0.41, 35.15], [-5.27, -2.68, 33.31], [-6.53, -0.41, 32.45], [-4.01, -0.4, 31.46], [-6.61, -0.4, 29.64], [-4.04, -0.41, 28.78], [-5.37, -2.63, 27.77]], "relaxed_positions_A": [[-3.79, -3.8, 6.77], [-5.69, -5.7, 7.52], [-7.59, -7.59, 8.26], [-5.69, -5.68, 10.16], [-7.58, -7.59, 10.9], [-5.69, -5.69, 11.64], [-3.79, -3.79, 13.56], [-5.69, -5.69, 14.3], [-7.58, -7.58, 15.05], [-5.69, -5.69, 16.96], [-7.58, -7.58, 17.71], [-5.69, -5.69, 18.45], [-3.79, -3.79, 20.37], [-5.69, -5.69, 21.12], [-7.58, -7.58, 21.85], [-5.69, -5.7, 23.79], [-7.58, -7.57, 24.56], [-5.67, -5.7, 25.28], [-3.79, -0.01, 6.77], [-5.69, -1.91, 7.52], [-7.59, -3.8, 8.26], [-5.69, -1.89, 10.16], [-7.58, -3.8, 10.9], [-5.69, -1.9, 11.64], [-3.79, 0.0, 13.56], [-5.69, -1.9, 14.3], [-7.58, -3.79, 15.05], [-5.69, -1.9, 16.96], [-7.58, -3.79, 17.71], [-5.69, -1.9, 18.45], [-3.79, 0.0, 20.37], [-5.68, -1.9, 21.11], [-7.58, -3.78, 21.85], [-5.68, -1.9, 23.77], [-7.58, -3.76, 24.51], [-5.68, -1.91, 25.25], [-7.58, -3.8, 6.77], [-1.9, -5.7, 7.52], [-3.8, -7.59, 8.26], [-1.9, -5.68, 10.16], [-3.79, -7.59, 10.9], [-9.48, -5.69, 11.64], [-7.58, -3.79, 13.56], [-1.9, -5.69, 14.3], [-3.79, -7.58, 15.05], [-1.9, -5.69, 16.96], [-3.79, -7.58, 17.71], [-9.48, -5.69, 18.45], [-7.58, -3.79, 20.37], [-9.47, -5.68, 21.11], [-3.79, -7.58, 21.85], [-9.47, -5.68, 23.77], [-3.78, -7.6, 24.45], [-1.89, -5.67, 25.25], [-0.0, -0.01, 6.77], [-1.9, -1.91, 7.52], [-3.8, -3.8, 8.26], [-1.9, -1.89, 10.16], [-3.79, -3.8, 10.9], [-1.9, -1.9, 11.64], [0.0, 0.0, 13.56], [-1.9, -1.9, 14.3], [-3.79, -3.79, 15.05], [-1.9, -1.9, 16.96], [-3.79, -3.79, 17.71], [-1.9, -1.9, 18.45], [0.0, 0.0, 20.37], [-1.9, -1.89, 21.11], [-3.79, -3.8, 21.85], [-1.9, -1.88, 23.79], [-3.79, -3.82, 24.5], [-1.88, -1.88, 25.28], [-3.79, -7.59, 6.77], [-5.69, -9.49, 7.52], [-3.8, -0.01, 8.26], [-5.69, -9.47, 10.16], [-3.79, -0.01, 10.9], [-5.69, -9.48, 11.64], [-3.79, -7.58, 13.56], [-5.69, -9.48, 14.3], [-7.58, -11.37, 15.05], [-5.69, -9.48, 16.96], [-3.79, 0.0, 17.71], [-5.69, -9.48, 18.45], [-3.79, -7.58, 20.37], [-5.7, -9.48, 21.12], [-3.79, -0.0, 21.85], [-5.7, -9.47, 23.79], [-3.79, -0.01, 24.56], [-5.66, -9.47, 25.29], [-7.58, -7.59, 6.77], [-9.48, -9.49, 7.52], [-0.01, -0.01, 8.26], [-9.48, -9.47, 10.16], [-0.0, -0.01, 10.9], [-9.48, -9.48, 11.64], [-7.58, -7.58, 13.56], [-9.48, -9.48, 14.3], [-11.37, -11.37, 15.05], [-9.48, -9.48, 16.96], [0.0, 0.0, 17.71], [-9.48, -9.48, 18.45], [-7.58, -7.58, 20.37], [-9.46, -9.48, 21.1], [-3.79, -11.37, 21.85], [-9.46, -9.48, 23.76], [-11.36, -11.35, 24.45], [-9.48, -9.48, 25.24], [-9.0, -4.96, 44.4], [-2.7, -2.69, 43.34], [-7.74, -2.68, 42.43], [-2.74, -2.69, 40.6], [-7.79, -2.69, 39.68], [-9.06, -4.96, 38.78], [-7.81, -2.69, 36.95], [-9.07, -4.96, 36.03], [-2.74, -2.69, 35.11], [-9.07, -4.96, 33.27], [-2.76, -2.68, 32.36], [-7.81, -2.69, 31.45], [-2.81, -2.7, 29.6], [-7.85, -2.7, 28.73], [-9.16, -5.02, 27.78], [-5.21, -7.23, 44.4], [-6.49, -4.96, 43.34], [-3.95, -4.96, 42.43], [-6.53, -4.96, 40.6], [-4.0, -4.96, 39.68], [-5.27, -7.23, 38.78], [-4.02, -4.96, 36.95], [-5.28, -7.23, 36.03], [-6.53, -4.96, 35.11], [-5.28, -7.23, 33.27], [-6.55, -4.97, 32.36], [-4.02, -4.96, 31.45], [-6.6, -4.95, 29.6], [-4.06, -4.95, 28.74], [-5.37, -7.17, 27.72], [-1.42, -0.41, 44.4], [-6.49, -9.51, 43.34], [-3.95, -9.51, 42.43], [-6.53, -9.51, 40.6], [-4.0, -9.51, 39.68], [-1.48, -0.41, 38.78], [-4.02, -9.51, 36.95], [-1.49, -0.41, 36.03], [-6.53, -9.51, 35.11], [-1.49, -0.41, 33.27], [-6.55, -9.51, 32.36], [-4.03, -9.51, 31.46], [-6.57, -9.51, 29.55], [-4.05, -9.51, 28.77], [-1.58, -0.48, 27.73], [-9.0, -9.51, 44.4], [-2.7, -7.24, 43.34], [-7.74, -7.23, 42.43], [-2.74, -7.24, 40.6], [-7.79, -7.24, 39.68], [-9.06, -9.51, 38.78], [-7.81, -7.23, 36.95], [-9.07, -9.51, 36.03], [-2.74, -7.23, 35.11], [-9.07, -9.51, 33.27], [-2.75, -7.23, 32.36], [-7.8, -7.24, 31.42], [-2.82, -7.24, 29.62], [-7.84, -7.24, 28.66], [-9.16, -9.51, 27.79], [-5.21, -2.69, 44.4], [-6.49, -0.41, 43.34], [-3.95, -0.41, 42.43], [-6.53, -0.41, 40.6], [-4.0, -0.41, 39.68], [-5.27, -2.69, 38.78], [-4.02, -0.41, 36.95], [-5.28, -2.69, 36.03], [-6.53, -0.41, 35.11], [-5.28, -2.69, 33.27], [-6.54, -0.42, 32.36], [-4.01, -0.4, 31.42], [-6.61, -0.4, 29.62], [-4.05, -0.4, 28.66], [-5.37, -2.63, 27.77]], "largest_force_eV_per_A": 0.069}, "notes_on_the_results": {"warnings": ["Alone, the slab of K₂O has states deep in its gap, as a face that isn't fully reconstructed does. Its bare levels, the dipole and the work may therefore be far from a real surface's, and so may the line-up where the crystals hardly bond."]}, "run_times": ["structure search with the learned potential PET-MAD and D3 (183 atoms): 324 s on 16 vCPUs (AMD EPYC).", "r²SCAN+rVV10 potentials and edges of a bulk crystal in our DFT code, 2 runs (3 atoms): 4 to 8 s each on 16 vCPUs (AMD EPYC, Intel Xeon).", "HSE06 band edges of a bulk crystal in our DFT code, 2 runs (3 atoms): 5 to 8 s each on 16 vCPUs (AMD EPYC).", "r²SCAN+rVV10 relaxation of a slab in our DFT code, 3 runs (75 to 183 atoms): 43 to 735 s each on 16 vCPUs (AMD EPYC, Intel Xeon).", "r²SCAN+rVV10 single point of a slab in our DFT code, 3 runs (75 to 183 atoms): 26 to 240 s each on 16 vCPUs (AMD EPYC, Intel Xeon)."]}